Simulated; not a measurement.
{"formula": "Pd6Au5In", "space_group": "Cmmm", "property": "Bader charges", "method": {"name": "r²SCAN, with Bader's analysis of the density", "program": "our DFT code", "known_error": "In our tests on over 100 crystals, our DFT code's and VASP's mean charges of an element differed by 0.01 e in the median, and by about 0.3 e at most, in perchlorates, where our DFT code's match a calculation with all the electrons."}, "notes": ["Sites are numbered by element in the order of the structure's list, and are given only where an element's atoms differ by 0.05 e or more.", "A Bader charge is not an oxidation state: in a salt it's usually smaller, and in an alloy it also counts how the atoms share the space.", "Our own script averages the atoms' charges, and gives any maximum of the density on a bond between two like atoms of a non-metal or metalloid to those atoms.", "Electrons between the atoms, as in an electride, count as an atom's unless the density has a maximum there.", "The values leave out spin–orbit coupling."], "values": {"mean_charges_e": {"Pd": -0.02, "Au": -0.16, "In": 0.92}, "charges_of_unlike_sites_e": {"Pd1": -0.07, "Pd2": 0.0, "Au1": -0.12, "Au2": -0.12, "Au3": -0.21}, "mean_basin_volumes_Å3": {"Pd": 15.5, "Au": 17.7, "In": 14.4}}, "structure": {"cell": {"a": 4.244, "b": 12.695, "c": 7.288}, "sites": [["Pd", "4k", 0, 0, 0.2556], ["Pd", "8n", 0, 0.3348, 0.2502], ["Au", "2b", 0.5, 0, 0], ["Au", "4i", 0, 0.1659, 0], ["Au", "4j", 0, 0.1697, 0.5], ["In", "2c", 0.5, 0, 0.5]], "relaxed_in": "r²SCAN", "starting_structure": "a guess, made by putting other elements into a known structure and scaling its cell"}, "ground_state": {"method": "r²SCAN", "program": "our DFT code", "energy_above_hull_meV_per_atom": 1, "magnetic_order": "none"}, "run_times": {"this_property": ["Our DFT code, r²SCAN single point with Bader charges (12 atoms, 480 k-points): 23 s on 16 vCPUs (Intel Xeon)."]}}